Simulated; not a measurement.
{"material": "Pm-3m Sr₃SnO(110) on F-43m InAs(110)", "family": "metals on semiconductors and insulators", "design": {"substrate": "InAs", "film": "Sr3SnO", "fit": 1}, "method": "One abrupt interface between two stoichiometric slabs in vacuum, at 0 K, with the film strained to the substrate. Indices are on the axes of each space group's standard setting. Each crystal was relaxed beforehand in r²SCAN+rVV10 in VASP. The learned potential PET-MAD ranked its faces and endings, and with D3 chose the arrangement, and but for magnetic metals and some other magnets set the film's thinning and inner displacements and each slab's far face, which DFT holds as they are. r²SCAN+rVV10 in our DFT code (PAW, 480 eV, dipole correction) relaxed up to 6 Å on each side of the interface, and the same atoms of each slab alone, for up to three pairs of endings. The values are those of the pair with the highest work of separation less the cost of its two cuts, which is the potential's less what the bare slabs gain in DFT. Band edges are those of the unstrained bulk crystals in HSE06, plus any spin–orbit shift from r²SCAN in VASP, lined up by the atoms' potentials in each slab's middle, and followed to the interface along any field there.", "check_against_measurements": {"summary": "The barriers were compared with published measurements on 249 pairs, whatever face was measured and with a pair's two barriers related by its measured gap, and were 0.45 eV off for electrons and 0.53 for holes (root mean square), with the largest misses on wide gaps. Their differences between two substrates under one metal beat predicting none, though for electrons only narrowly without the gaps of over 5 eV, but those between two metals on one substrate didn't: they were 0.44 eV off against 0.38, though 70% of those measured at 0.2 eV or more had the right sign. The works were compared with those of 62 pairs, mostly from liquid drops on ceramics or glass and then raised by 28% (the median by which the solid metals' calculated surface energies exceed their liquids' measured surface tensions), and were 0.76 J/m² too high on average, most of all on nitrides, SiC and diamond, and their differences were worse than predicting none (1.04 against 0.54 J/m²). The dipole is unchecked. Where two metals' barriers were calculated to differ by 0.65 eV or more, the measured difference was typically a third of that, so a ranking of metals is the calculation's, and may not hold in real contacts. The 25 electron barriers that were calculated at 0.6 eV or less, with 1.5 eV or more for holes, were 0.5 eV too low on average. About a fifth of the library was added after this comparison: most of its magnets, ordered alloys and semimetals, every crystal of over 24 atoms, and those with Pr, Nd or a noble gas. Eleven electron barriers with those metals, seven of them Cr's, were then 0.77 eV off, or 0.43 without Cr on BN, which was 2.2 eV too low. Three more were stopped unfinished.", "properties": {"electron barrier": {"bar": "missed, with an error in a change of substrate of 0.63 eV, against a bar of 0.40 and 1.31 for predicting no change", "least_change_taken_as_resolved": "0.65 eV"}, "hole barrier": {"bar": "missed, with an error in a change of substrate of 0.80 eV, against a bar of 0.40 and 1.71 for predicting no change", "least_change_taken_as_resolved": "0.8 eV"}}, "failed": {"a barrier's change between two metals on one substrate": "an error of 0.44 eV, against a bar of 0.40 and 0.38 for predicting no change", "work of separation": "an error in a change of 1.04 J/m², against a bar of 0.45 and 0.54 for predicting no change"}}, "known_limit": "Against measurements of liquid metals on crystals with a gap, this method's works of separation did worse than predicting no change. They are those of ideal, clean faces, and can be many times the measured ones, above all on diamond, SiC and nitrides. Our DFT code often warns that a k-mesh, which is shifted off Γ, lacks the crystal's symmetry. For 107 bulk crystals with that warning, the HSE06 gaps were within 0.1 eV of VASP's. Its effect on the slabs is untested.", "warnings": ["Nothing tests how far the two crystals would react in time, or whether this interface could be grown. Other faces, endings or oxygen contents can give very different values."], "caution": "Some of these results are doubtful; see the notes after them.", "substrate": {"formula": "InAs", "space_group": "F-43m", "lattice_lengths_A": [6.088, 6.088, 6.088], "face": "(110)", "cells_in_the_ending": 1, "outer_planes_before_relaxing": "InAs, InAs at 2.2 Å", "on_the_relaxed_bare_face": "each element's outermost atom lies at a depth of 0.0 Å for As and 0.7 Å for In", "hse06_gap_eV": 0.29, "r2scan_rvv10_gap_without_spin_orbit_coupling_eV": 0.12, "spin_orbit_coupling_included": true, "bare_ionisation_energy_eV": 5.12, "bare_electron_affinity_eV": 4.83}, "film": {"formula": "Sr3SnO", "space_group": "Pm-3m", "lattice_lengths_A": [5.131, 5.131, 5.131], "face": "(110)", "cells_in_the_ending": 1, "outer_planes_before_relaxing": "Sr, SrSnO at 1.8 Å (the cut goes through a plane of Sr₂, and leaves it partly filled, with Sr)", "on_the_relaxed_bare_face": "each element's outermost atom lies at a depth of 0.0 Å for Sr, 1.5 Å for O and 1.5 Å for Sn", "note": "The lattice lengths are the unstrained crystal's, and the bare levels the strained film's.", "bare_work_function_eV": 1.94}, "fit": "2 cells of Sr₃SnO(110) on 3 of InAs(110), with [1-10] along [1-1-2], in 78.6 Å² and 106 atoms; the film is strained by +2.8% and +2.8% in the plane and −1.2% along its normal", "values": {"electron_barrier_eV": -0.59, "hole_barrier_eV": 0.88, "work_of_separation_J_per_m2": 1.0, "shortest_distance_across_A": 2.74, "interface_dipole_eV": -2.3}, "standard_errors": {"electron_barrier_eV": 0.59, "hole_barrier_eV": 0.59, "interface_dipole_eV": 0.59}, "definitions": {"electron_barrier_eV": "The substrate's conduction edge less the Fermi level.", "hole_barrier_eV": "The Fermi level less the substrate's valence edge.", "work_of_separation_J_per_m2": "The energy to part the interface into two relaxed slabs, with the film still strained.", "shortest_distance_across_A": "The shortest distance between an atom of the substrate and one of the film.", "interface_dipole_eV": "How far joining raises the film's levels against the substrate's, from where a common vacuum level puts them.", "standard_errors": "Rough allowances for tied endings, a field in a slab, charge in r²SCAN's bands or a semimetal's gap on the k-mesh. They aren't statistical, and leave out the method's own error."}, "search": ["the learned potential PET-MAD, with D3's dispersion, relaxed 32 placings, and has a work of separation of 1.04 J/m² for this one", "InAs ends, before relaxing and in one cell of its face, in InAs, InAs at 2.2 Å", "Sr₃SnO ends, before relaxing and in one cell of its face, in Sr, SrSnO at 1.8 Å (the cut goes through a plane of Sr₂, and leaves it partly filled, with Sr)"], "other_endings": [], "bonding": "shortest distance across 2.74 Å (Sn–As, the film's atom first); contacts within 1.17 times their covalent radii and 0.7 Å of both atoms' shortest: Sn–As 1.3 per nm² at 2.74 Å, Sn–In 1.3 per nm² at 2.84 Å, Sr–As 10.2 per nm² at 3.04–3.52 Å, Sr–In 5.1 per nm² at 3.42–3.91 Å", "structure": {"cell_A": [[4.305, 6.088, 0.0], [-8.609, 6.088, 0.0], [0.0, 0.0, 50.4]], "symbols": "In As In As In As In As In As In As In As In As In As In As In As In As In As In As In As In As In As In As In As In As In As In As In As In As In As In As In As In As In As In As In As In As In As Sr Sr Sn O Sr Sr Sr Sn O Sr Sr Sr Sn O Sr Sr Sr Sn O Sr Sr Sr Sn O Sr Sr Sr Sn O Sr Sr Sr Sn O Sr Sr Sr Sn O Sr", "substrate_atoms": 66, "positions_from_the_learned_potential_A": [[-4.3, 6.52, 7.48], [-2.15, 7.81, 6.74], [-2.14, 9.12, 9.06], [-4.3, 10.64, 9.18], [-4.3, 6.11, 11.33], [-2.15, 7.64, 11.27], [-2.15, 9.13, 13.45], [-4.3, 10.65, 13.45], [-4.3, 6.09, 15.6], [-2.15, 7.61, 15.6], [-2.15, 9.13, 17.75], [-4.3, 4.57, 17.75], [-4.3, 6.09, 19.9], [-2.15, 7.61, 19.9], [-2.15, 9.13, 22.06], [-4.3, 10.65, 22.06], [-4.33, 6.18, 24.07], [-2.12, 7.63, 24.25], [-2.23, 9.26, 26.32], [-4.37, 10.78, 26.57], [-3.95, 6.81, 27.42], [-1.9, 7.78, 28.66], [0.0, 0.43, 7.48], [-6.45, 7.81, 6.74], [-6.45, 9.12, 9.06], [0.01, 4.55, 9.18], [0.0, 0.02, 11.33], [-6.45, 7.64, 11.27], [-6.46, 9.13, 13.45], [0.0, 4.57, 13.45], [-4.3, 12.18, 15.6], [-6.46, 7.61, 15.6], [2.15, 3.04, 17.75], [-4.3, 10.65, 17.75], [0.0, 0.0, 19.9], [-6.46, 7.61, 19.9], [2.15, 3.04, 22.06], [0.0, 4.57, 22.06], [-4.3, 12.16, 24.24], [-6.49, 7.65, 24.22], [2.16, 3.05, 26.37], [-0.04, 4.55, 26.6], [-4.01, 11.76, 29.11], [-6.23, 7.49, 28.5], [0.0, 6.52, 7.48], [-2.15, 1.72, 6.74], [-2.14, 3.03, 9.06], [-4.3, 4.55, 9.18], [0.0, 6.11, 11.33], [-2.15, 1.55, 11.27], [-2.15, 3.04, 13.45], [-4.3, 4.57, 13.45], [-0.0, 6.09, 15.6], [2.15, 7.61, 15.6], [-2.15, 3.04, 17.75], [-0.0, 4.57, 17.75], [0.0, 6.09, 19.9], [2.15, 7.61, 19.9], [-2.15, 3.04, 22.06], [-4.3, 4.57, 22.06], [-0.01, 6.0, 24.27], [2.15, 7.56, 24.17], [-2.23, 2.85, 26.39], [-4.25, 4.55, 26.21], [0.62, 6.94, 27.92], [2.19, 6.65, 30.03], [2.16, 5.13, 43.66], [-7.28, 5.48, 42.25], [-5.08, 8.59, 42.17], [3.3, 6.74, 42.23], [0.3, 2.5, 40.74], [2.45, 5.54, 40.26], [-5.2, 8.42, 38.66], [-7.28, 5.47, 38.67], [1.29, 3.9, 38.66], [2.36, 5.41, 36.89], [0.21, 2.37, 36.89], [-7.39, 5.45, 35.12], [-5.19, 8.47, 35.12], [-0.86, 0.86, 35.15], [0.2, 2.4, 33.24], [2.31, 5.31, 32.95], [-4.56, 8.33, 31.01], [-7.2, 5.39, 31.74], [0.79, 3.97, 31.61], [0.12, 3.08, 29.58], [-2.15, 8.17, 43.66], [-2.97, 2.44, 42.25], [-0.78, 5.54, 42.17], [-1.01, 9.78, 42.23], [-4.0, 5.54, 40.74], [-1.86, 8.58, 40.26], [-0.9, 5.37, 38.66], [-2.98, 2.43, 38.67], [-3.01, 6.94, 38.66], [-1.94, 8.46, 36.89], [-4.1, 5.41, 36.89], [-2.98, 2.3, 35.14], [-0.83, 5.47, 35.15], [-5.15, 3.88, 35.15], [-4.03, 5.44, 33.33], [-1.95, 8.51, 33.38], [-0.9, 5.86, 31.35], [-2.91, 2.63, 31.61], [-2.95, 6.94, 31.91], [-4.96, 4.28, 29.48]], "relaxed_positions_A": [[-4.3, 6.52, 7.48], [-2.15, 7.81, 6.74], [-2.14, 9.12, 9.06], [-4.3, 10.64, 9.18], [-4.3, 6.11, 11.33], [-2.15, 7.64, 11.27], [-2.15, 9.13, 13.45], [-4.3, 10.65, 13.45], [-4.3, 6.09, 15.6], [-2.15, 7.61, 15.6], [-2.15, 9.13, 17.75], [-4.3, 4.57, 17.75], [-4.3, 6.09, 19.9], [-2.15, 7.61, 19.9], [-2.15, 9.13, 22.06], [-4.3, 10.65, 22.06], [-4.3, 6.17, 24.1], [-2.1, 7.64, 24.24], [-2.17, 9.28, 26.35], [-4.33, 10.8, 26.55], [-3.97, 6.87, 27.42], [-1.89, 7.78, 28.66], [0.0, 0.43, 7.48], [-6.45, 7.81, 6.74], [-6.45, 9.12, 9.06], [0.01, 4.55, 9.18], [0.0, 0.02, 11.33], [-6.45, 7.64, 11.27], [-6.46, 9.13, 13.45], [0.0, 4.57, 13.45], [-4.3, 12.18, 15.6], [-6.46, 7.61, 15.6], [2.15, 3.04, 17.75], [-4.3, 10.65, 17.75], [0.0, 0.0, 19.9], [-6.46, 7.61, 19.9], [2.15, 3.04, 22.06], [0.0, 4.57, 22.06], [-4.3, 12.17, 24.25], [-6.47, 7.65, 24.21], [2.22, 3.04, 26.4], [-0.01, 4.52, 26.58], [-4.03, 11.76, 29.14], [-6.24, 7.48, 28.55], [0.0, 6.52, 7.48], [-2.15, 1.72, 6.74], [-2.14, 3.03, 9.06], [-4.3, 4.55, 9.18], [0.0, 6.11, 11.33], [-2.15, 1.55, 11.27], [-2.15, 3.04, 13.45], [-4.3, 4.57, 13.45], [0.0, 6.09, 15.6], [2.15, 7.61, 15.6], [-2.15, 3.04, 17.75], [0.0, 4.57, 17.75], [0.0, 6.09, 19.9], [2.15, 7.61, 19.9], [-2.15, 3.04, 22.06], [-4.3, 4.57, 22.06], [0.02, 5.99, 24.29], [2.15, 7.58, 24.16], [-2.21, 2.81, 26.46], [-4.21, 4.57, 26.22], [0.63, 6.89, 27.97], [2.17, 6.55, 30.07], [2.1, 5.11, 43.64], [-7.33, 5.46, 42.24], [-5.14, 8.57, 42.15], [3.24, 6.72, 42.21], [0.25, 2.48, 40.72], [2.39, 5.52, 40.25], [-5.26, 8.4, 38.64], [-7.34, 5.45, 38.66], [1.24, 3.88, 38.64], [2.31, 5.39, 36.87], [0.16, 2.35, 36.87], [-7.43, 5.43, 35.14], [-5.22, 8.46, 35.06], [-0.91, 0.84, 35.14], [0.19, 2.42, 33.27], [2.29, 5.34, 32.98], [-4.71, 8.36, 31.15], [-7.23, 5.43, 31.75], [0.81, 3.95, 31.63], [0.08, 3.09, 29.6], [-2.2, 8.15, 43.64], [-3.02, 2.42, 42.24], [-0.83, 5.52, 42.15], [-1.06, 9.76, 42.21], [-4.06, 5.52, 40.72], [-1.91, 8.56, 40.25], [-0.95, 5.35, 38.64], [-3.03, 2.41, 38.66], [-3.07, 6.92, 38.64], [-2.0, 8.44, 36.87], [-4.15, 5.39, 36.87], [-3.03, 2.29, 35.13], [-0.88, 5.46, 35.11], [-5.2, 3.88, 35.13], [-4.05, 5.45, 33.34], [-1.96, 8.51, 33.35], [-0.93, 5.84, 31.39], [-2.88, 2.65, 31.55], [-3.01, 6.95, 31.9], [-4.97, 4.34, 29.51]], "largest_force_eV_per_A": 0.035}, "notes_on_the_results": {"warnings": ["r²SCAN all but closes InAs's gap, so its edges are less sure.", "The Fermi level has reached r²SCAN's own conduction band, whose carriers hold it back, so the barriers are less sure. The edges are read just behind the relaxed atoms.", "A negative barrier's size isn't reliable, since the edges were corrected after the charge had settled, and the k-mesh misses the band's extremum. It means that there is little or no barrier, and that the other is about the gap.", "Sr₃SnO has few states at its Fermi level, which its faces, strain or doping can therefore move, and it's calculated without spin–orbit coupling. On this k-mesh its slab shows a gap of 0.45 eV, within which that level is unsure, and the standard errors allow half of it.", "The joined cell has rearranged, moving an atom of As in InAs by 1.9 Å and an atom of Sr in Sr₃SnO by 1.3 Å, and another search could end elsewhere.", "The crystals have begun to react or mix, and the values include that. These atoms have lost at least half of their shortest bonds to their own crystal, and are bonded to the other: 2 Sr of Sr₃SnO (from O to As)."]}, "run_times": ["structure search with the learned potential PET-MAD and D3 (106 atoms): 192 s on 16 vCPUs (AMD EPYC).", "r²SCAN+rVV10 potentials and edges of a bulk crystal in our DFT code (2 atoms): 4 s on 16 vCPUs (AMD EPYC).", "HSE06 band edges of a bulk crystal in our DFT code (2 atoms): 6 s on 16 vCPUs (AMD EPYC).", "r²SCAN+rVV10 relaxation of a slab in our DFT code, 2 runs (66 to 106 atoms): 38 to 202 s each on 16 vCPUs (AMD EPYC).", "r²SCAN+rVV10 single point of a slab in our DFT code (106 atoms): 301 s on 60 vCPUs (AMD EPYC).", "r²SCAN+rVV10 single point of a slab in our DFT code (66 atoms): 404 s on 16 vCPUs (AMD EPYC).", "r²SCAN+rVV10 relaxation of a slab in our DFT code (40 atoms): 125 s on 16 vCPUs (Intel Xeon).", "r²SCAN+rVV10 single point of a slab in our DFT code (40 atoms): 391 s on 16 vCPUs (AMD EPYC)."]}